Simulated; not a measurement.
{"title": "Electromigration barriers: the divacancy in AuAl", "crystal": {"formula": "AuAl", "structure": "space group P2_1/m", "space group": "P2_1/m (11)", "r²SCAN conventional cell's edges in Å, and its angles": [6.331, 3.42, 6.349, 90.0, 92.222, 90.0]}, "method": "Plane-wave PAW DFT in our DFT code, in a periodic cell of 96 sites, at the perfect crystal's lattice at 0 K, with no spin–orbit coupling or zero-point energy. The learned potential PET-MAD proposed the starting structures, and gives none of the values. Structures and vibrations are r²SCAN's, without spin, with 0.25 eV of Gaussian smearing and k-points about 0.25 Å⁻¹ apart. Energies are single points on an interpolated mesh that is three times as fine, extrapolated from 0.15 eV of smearing to none, each with a search for lower electronic and magnetic states at 0.34 Å⁻¹. PBEsol and RPBE take those structures, scaled to their own volumes of the crystal. The smooth cutoff's middle is 420 eV in r²SCAN and 360 eV in the others. Each energy is corrected to zero pressure, by r²SCAN's stress and bulk modulus. The vibrations of form 2, form 3, form 4, form 6, the saddle of hop 9, the saddle of hop 10, the saddle of hop 12 and the saddle of hop 17 were run separately, in 76 minutes on an H100, and aren't among its listed runs.", "lab_check": "This method missed its lab check. The main method differed from the measured values of 12 energies of vacancies' formation and migration by 12% on average; 5 elements' activation energies of self-diffusion by 3% on average; 5 elements' diffusion coefficients at high temperatures by a factor of 6.9 on average (all too low); 7 tracers' activation energies in compounds by 27% on average (5 too high); and 4 tracers' diffusion coefficients in compounds by a factor of 110 on average (all too low). Those are in Al, Co, Cu, Mo, MoSi2, Ni2Si, Ni3Al, NiAl, TiAl and W, and we found no firm value for Ru, Rh or Ir. Only the compounds' tracers were outside our limits. Compounds were taken as exactly stoichiometric, though a slight excess of one element can move their energies by more than these misses.", "our_tests": "In r²SCAN, in five or six crystals of high symmetry, cells of over twice the size moved 24 single defects' formation energies by 2% on average (0.13 eV at most), and 10 vacancies' barriers by 2% (0.08 eV). One of those cells' 9 searches for an interstitial missed its lowest form, by 0.2 eV. Denser k-points moved such energies by under 1% on average, and prefactors by up to threefold. A second search, on another potential, repeated 20 of 20 defects' barriers, and VASP's single points differed on 13 by under 1% on average (0.04 eV at most). A search can still miss a lower form or route. ", "about": "As this defect travels it carries 1 Al atom the other way and 1 Au atom the other way. A migration barrier is the highest saddle of the lowest route found on which the defect advances without end, over the lowest form that has the same atoms, which needn't lie on that route. How much it carries depends on its number too, so the activation energy adds its formation energy, with atoms taken from or given to the bulk. That is an effective energy at 300 °C, with the chemical potentials that the bulk's single defects set at the exact composition. Rates are from classical harmonic transition-state theory, with the forms in equilibrium with each other, and are poor for barriers under about 0.15 eV. All methods use r²SCAN's vibrations of all the free atoms, in which any mode under 0.7 THz counts as that, but for a saddle's unstable one. Diffusion is that of a walk on the listed hops. A hop with no prefactor of its own takes that of r²SCAN's limiting one, and a form with no vibrations of its own takes the entropy of r²SCAN's lowest. The walk's count of parallel paths can be threefold off. The temperatures stand for a working chip, an accelerated test and the hottest step in making its wiring, at zero pressure. The current's force isn't calculated here. Lengths are in Å, volumes in Å³, charges in e and moments in μB. Bader charges are rough, and are left out where the program found their basins unstable.", "search": {"about": "The potential tried hops of near atoms of either element into an empty site, and of two in a chain where one alone fell back. The defect had to stay within about 5 Å across, with at most three further misplaced atoms or empty sites. It sought no saddle over 7 eV. r²SCAN screened the likely hops by single points, and refined the lowest routes by climbing-image elastic bands.", "on the potential": {"forms": 123, "elastic bands": 2483}, "in r²SCAN": {"single points": 63, "relaxations": 18, "elastic bands": 25}}, "effective formation energy of its lowest form, eV": {"r²SCAN": 1.35, "PBEsol": 1.6, "RPBE": 1.16, "spread": "0.44 eV, or 32% of their mean size"}, "binding energy of form 1 against its parts far apart (Al vacancy and Au vacancy), in eV, positive if bound": {"r²SCAN": 0.19, "PBEsol": 0.22, "RPBE": 0.16}, "supercell": [[12.6613, 0.0, 0.0009], [0.4934, 0.0, -12.6877], [6.084, 10.2602, 6.3443]], "perfect crystal, in r²SCAN": {"Al": {"mean Bader charge": 1.92, "mean Bader volume": 7.05}, "Au": {"mean Bader charge": -1.92, "mean Bader volume": 27.25}}, "forms, with energies over each method's lowest": [{"form": 1, "energy, eV": {"r²SCAN": 0.0, "PBEsol": 0.0, "RPBE": 0.0}, "in r²SCAN": {"parts": [{"part": "Al vacancy", "site's multiplicity and symmetry": "2, m", "neighbours": {"Au": "2 at 2.44, 1 at 2.51, 2 at 2.71", "Al": "2 at 2.80"}, "neighbours in the perfect cell": {"Au": "2 at 2.59, 1 at 2.61, 1 at 2.63, 2 at 2.74", "Al": "2 at 2.93"}, "neighbours' mean Bader charges": {"Au": -1.7, "Al": 1.77}}, {"part": "Au vacancy", "site's multiplicity and symmetry": "2, m", "neighbours": {"Al": "2 at 2.45, 1 at 2.53, 2 at 2.69", "Au": "2 at 2.87, 1 at 3.01"}, "neighbours in the perfect cell": {"Al": "2 at 2.59, 1 at 2.63, 1 at 2.67, 2 at 2.74", "Au": "2 at 2.93, 1 at 3.09"}, "neighbours' mean Bader charges": {"Al": 1.84, "Au": -2.13}}], "the parts' distances from each other": [2.63], "structure": {"elements, in order": "Al47Au47", "positions": [[5.8572, 2.5658, -1.098], [13.3945, 0.8807, -5.1649], [2.9021, 1.0328, -2.0828], [6.1089, 2.5651, -7.4712], [13.6015, 0.8731, -11.5702], [3.9163, 2.5661, -10.6574], [3.1412, 0.9017, -8.3486], [12.2929, 2.5649, -1.2498], [7.0037, 0.8812, -5.1929], [9.9909, 2.5643, -4.3091], [9.2293, 0.8507, -2.0565], [12.498, 2.5648, -7.4851], [7.27, 0.8429, -11.5357], [10.271, 2.5658, -10.6329], [9.4858, 0.8444, -8.3934], [12.2017, 5.9587, -1.1376], [7.0042, 4.2471, -5.1919], [10.0294, 5.9757, -4.3188], [9.2276, 4.2789, -2.0575], [12.4719, 5.9846, -7.4642], [6.7775, 4.2878, 1.1527], [9.7373, 5.9863, 2.0221], [9.4836, 4.2862, -8.393], [12.1974, 9.4156, -1.1338], [7.023, 7.6964, -5.1993], [10.0105, 9.4004, -4.2777], [9.2561, 7.6951, -2.0378], [11.9348, 9.4397, 5.1466], [6.7893, 7.6965, 1.136], [9.7724, 9.5281, 2.0809], [8.9501, 7.7477, 4.2839], [5.8519, 5.9507, -1.1991], [13.3925, 4.249, -5.1647], [16.3499, 5.8631, -4.2625], [2.9028, 4.0997, -2.0831], [6.1128, 5.9728, -7.4764], [13.105, 4.2594, 1.1178], [16.094, 5.9905, 2.0673], [3.1421, 4.2296, -8.3475], [5.8948, 9.4053, -1.1213], [13.3678, 7.6937, -5.2079], [16.3159, 9.4042, -4.3222], [15.5272, 7.6423, -2.0606], [5.6251, 9.4323, 5.2062], [13.1066, 7.6945, 1.1456], [16.1124, 9.414, 2.0253], [15.3384, 7.6954, 4.307], [1.962, 2.5684, -0.21], [4.6066, 0.8744, -6.2009], [5.2177, 1.0209, -3.2074], [2.2077, 2.5651, -6.3343], [4.3562, 0.8246, 0.1529], [14.2072, 2.5664, -9.5146], [5.5123, 0.8552, -9.5117], [8.2795, 2.5652, -0.1094], [10.9663, 0.8713, -6.2296], [7.6459, 2.564, -3.1465], [11.6224, 0.9216, -3.2062], [8.5425, 2.564, -6.4819], [10.7049, 0.8998, 0.096], [7.8948, 2.5647, -9.49], [11.846, 0.817, -9.5453], [8.2855, 5.9709, -0.1475], [10.9651, 4.2579, -6.2303], [7.639, 6.0024, -3.1652], [11.6215, 4.2078, -3.2058], [8.5362, 5.9737, -6.4587], [10.7036, 4.2306, 0.0946], [7.3914, 6.0049, 3.2028], [11.8448, 4.3142, -9.5439], [8.3072, 9.4033, -0.1053], [10.9432, 7.7101, -6.2443], [7.6539, 9.4083, -3.1432], [11.6261, 7.6678, -3.1966], [8.5344, 9.4095, -6.4495], [10.6977, 7.707, 0.1341], [7.4069, 9.5684, 3.2223], [11.3229, 7.7029, 3.1445], [14.6181, 5.9813, -0.1047], [4.6064, 4.2536, -6.198], [13.9835, 5.8222, -3.1219], [5.2168, 4.107, -3.2087], [14.8847, 5.9856, -6.4481], [4.3573, 4.3087, 0.1529], [13.7369, 5.9824, 3.2011], [5.5125, 4.2755, -9.5113], [14.6207, 9.4156, -0.1159], [17.2756, 7.683, -6.2103], [13.97, 9.3872, -3.1415], [5.2396, 7.6879, -3.2001], [14.8625, 9.4199, -6.4911], [17.0269, 7.6794, 0.0993], [13.7219, 9.3893, 3.1801], [5.0477, 7.7233, 3.1484]]}}}, {"form": 2, "energy, eV": {"r²SCAN": 0.13, "PBEsol": 0.16, "RPBE": 0.11}, "in r²SCAN": {"parts": [{"part": "Al vacancy", "site's multiplicity and symmetry": "2, m"}, {"part": "Au vacancy", "site's multiplicity and symmetry": "2, m"}], "the parts' distances from each other": [2.62], "its vibrations' entropy over form 1's, with thermal expansion, in k": -0.2, "its share of these defects at 300 °C": 0.04}}, {"form": 3, "energy, eV": {"r²SCAN": 0.15, "PBEsol": 0.17, "RPBE": 0.11}, "in r²SCAN": {"parts": [{"part": "Al vacancy", "site's multiplicity and symmetry": "2, m"}, {"part": "Au vacancy", "site's multiplicity and symmetry": "2, m"}], "the parts' distances from each other": [5.15], "its vibrations' entropy over form 1's, with thermal expansion, in k": 0.5, "its share of these defects at 300 °C": 0.12}}, {"form": 4, "energy, eV": {"r²SCAN": 0.16, "PBEsol": 0.18, "RPBE": 0.13}, "in r²SCAN": {"parts": [{"part": "Al vacancy", "site's multiplicity and symmetry": "2, m"}, {"part": "Au vacancy", "site's multiplicity and symmetry": "2, m"}], "the parts' distances from each other": [5.37], "its vibrations' entropy over form 1's, with thermal expansion, in k": 0.5, "its share of these defects at 300 °C": 0.1}}, {"form": 5, "energy, eV": {"r²SCAN": 0.24, "PBEsol": 0.26, "RPBE": 0.19}, "in r²SCAN": {"parts": [{"part": "Al vacancy", "site's multiplicity and symmetry": "2, m"}, {"part": "Au vacancy", "site's multiplicity and symmetry": "2, m"}], "the parts' distances from each other": [2.61]}}, {"form": 6, "energy, eV": {"r²SCAN": 0.29, "PBEsol": 0.28, "RPBE": 0.22}, "in r²SCAN": {"parts": [{"part": "Al vacancy", "site's multiplicity and symmetry": "2, m"}, {"part": "Au vacancy", "site's multiplicity and symmetry": "2, m"}], "the parts' distances from each other": [2.59], "its vibrations' entropy over form 1's, with thermal expansion, in k": 1.2, "its share of these defects at 300 °C": 0.01}}, {"form": 7, "energy, eV": {"r²SCAN": 0.36, "PBEsol": 0.35, "RPBE": 0.29}, "in r²SCAN": {"parts": [{"part": "Al vacancy", "site's multiplicity and symmetry": "2, m"}, {"part": "Au vacancy", "site's multiplicity and symmetry": "2, m"}], "the parts' distances from each other": [2.61]}}, {"form": 8, "energy, eV": {"r²SCAN": 0.41, "PBEsol": 0.45, "RPBE": 0.34}, "in r²SCAN": {"parts": [{"part": "Al vacancy", "site's multiplicity and symmetry": "2, m"}, {"part": "Au vacancy", "site's multiplicity and symmetry": "2, m"}], "the parts' distances from each other": [4.34]}}, {"form": 9, "energy, eV": {"r²SCAN": 0.42, "PBEsol": 0.45, "RPBE": 0.32}, "in r²SCAN": {"parts": [{"part": "Al vacancy", "site's multiplicity and symmetry": "2, m"}, {"part": "Al vacancy", "site's multiplicity and symmetry": "2, m"}, {"part": "Al on Au's site", "site's multiplicity and symmetry": "2, m"}], "the parts' distances from each other, from an antisite's lattice site": [3.88, 2.67, 2.59], "other atoms far off any site, with that distance": [["Al", 0.72]]}}, {"form": 10, "energy, eV": {"r²SCAN": 0.42, "PBEsol": 0.39, "RPBE": 0.32}, "in r²SCAN": {"parts": [{"part": "Al vacancy", "site's multiplicity and symmetry": "2, m"}, {"part": "Au vacancy", "site's multiplicity and symmetry": "2, m"}], "the parts' distances from each other": [2.74]}}, {"form": 11, "energy, eV": {"r²SCAN": 0.46, "PBEsol": 0.46, "RPBE": 0.35}, "in r²SCAN": {"parts": [{"part": "Al vacancy", "site's multiplicity and symmetry": "2, m"}, {"part": "Au vacancy", "site's multiplicity and symmetry": "2, m"}], "the parts' distances from each other": [2.74]}}, {"form": 12, "energy, eV": {"r²SCAN": 0.48, "PBEsol": 0.55, "RPBE": 0.38}, "in r²SCAN": {"parts": [{"part": "Al vacancy", "site's multiplicity and symmetry": "2, m"}, {"part": "Au vacancy", "site's multiplicity and symmetry": "2, m"}], "the parts' distances from each other": [2.67]}}, {"form": 13, "energy, eV": {"r²SCAN": 0.5, "PBEsol": 0.53, "RPBE": 0.39}, "in r²SCAN": {"parts": [{"part": "Al vacancy", "site's multiplicity and symmetry": "2, m"}, {"part": "Al vacancy", "site's multiplicity and symmetry": "2, m"}, {"part": "Al on Au's site", "site's multiplicity and symmetry": "2, m"}], "the parts' distances from each other, from an antisite's lattice site": [3.88, 2.74, 2.62], "other atoms far off any site, with that distance": [["Al", 0.79]]}}, {"form": 14, "energy, eV": {"r²SCAN": 0.53, "PBEsol": 0.5, "RPBE": 0.44}, "in r²SCAN": {"parts": [{"part": "Al vacancy", "site's multiplicity and symmetry": "2, m"}, {"part": "Au vacancy", "site's multiplicity and symmetry": "2, m"}], "the parts' distances from each other": [2.61], "other atoms far off any site, with that distance": [["Al", 1.27]]}}, {"form": 15, "energy, eV": {"r²SCAN": 0.84, "PBEsol": 1.01, "RPBE": 0.76}, "in r²SCAN": {"parts": [{"part": "Al vacancy", "site's multiplicity and symmetry": "2, m"}, {"part": "Au vacancy", "site's multiplicity and symmetry": "2, m"}], "the parts' distances from each other": [4.34], "other atoms far off any site, with that distance": [["Al", 1.73]]}}, {"form": 16, "energy, eV": {"r²SCAN": 0.89, "PBEsol": 0.96, "RPBE": 0.77}, "in r²SCAN": {"parts": [{"part": "Al vacancy", "site's multiplicity and symmetry": "2, m"}, {"part": "Au vacancy", "site's multiplicity and symmetry": "2, m"}], "the parts' distances from each other": [2.59], "other atoms far off any site, with that distance": [["Al", 1.77]]}}], "hops, with energies likewise": [{"hop": 1, "from form": 6, "to form": 1, "moves": ["Al goes 2.68 Å, from Al's site to Al's site"], "saddle, eV": {"r²SCAN": 0.37, "PBEsol": 0.34, "RPBE": 0.28}, "r²SCAN Vineyard prefactor from form 1, THz": 48.0}, {"hop": 2, "from form": 6, "to form": 6, "moves": ["Au goes 3.22 Å along about ⟨010⟩, from Au's site to Au's site"], "saddle, eV": {"r²SCAN": 0.42, "PBEsol": 0.36, "RPBE": 0.34}, "r²SCAN Vineyard prefactor from form 1, THz": 54.0}, {"hop": 3, "from form": 6, "to form": 9, "moves": ["Al goes 1.88 Å along about ⟨-212⟩, from Al's site to Au's site"], "saddle, eV": {"r²SCAN": 0.57, "PBEsol": 0.57, "RPBE": 0.47}}, {"hop": 4, "from form": 14, "to form": 5, "moves": ["Al goes 1.38 Å, from off the sites to Al's site"], "saddle, eV": {"r²SCAN": 0.55, "PBEsol": 0.51, "RPBE": 0.45}}, {"hop": 5, "from form": 2, "to form": 13, "moves": ["Al goes 1.88 Å, from Al's site to Au's site"], "saddle, eV": {"r²SCAN": 0.61, "PBEsol": 0.58, "RPBE": 0.51}}, {"hop": 6, "from form": 2, "to form": 7, "moves": ["Al goes 2.98 Å, from Al's site to Al's site"], "saddle, eV": {"r²SCAN": 0.6, "PBEsol": 0.55, "RPBE": 0.48}}, {"hop": 7, "from form": 7, "to form": 14, "moves": ["Al goes 2.04 Å, from Al's site to off the sites"], "saddle, eV": {"r²SCAN": 0.64, "PBEsol": 0.6, "RPBE": 0.52}}, {"hop": 8, "from form": 12, "to form": 9, "moves": ["Al goes 2.15 Å, from Al's site to Au's site"], "saddle, eV": {"r²SCAN": 0.67, "PBEsol": 0.69, "RPBE": 0.55}}, {"hop": 9, "from form": 10, "to form": 6, "moves": ["Au goes 3.06 Å, from Au's site to Au's site", "Al swings aside and back"], "saddle, eV": {"r²SCAN": 0.66, "PBEsol": 0.59, "RPBE": 0.54}, "r²SCAN Vineyard prefactor from form 1, THz": 72.0}, {"hop": 10, "from form": 1, "to form": 6, "moves": ["Au goes 4.26 Å along about ⟨2-10⟩, from Au's site to Au's site"], "saddle, eV": {"r²SCAN": 0.74, "PBEsol": 0.75, "RPBE": 0.6}, "r²SCAN Vineyard prefactor from form 1, THz": 2.9}, {"hop": 11, "from form": 1, "to form": 3, "moves": ["Au goes 2.64 Å along about ⟨110⟩, from Au's site to Au's site"], "saddle, eV": {"r²SCAN": 0.82, "PBEsol": 0.78, "RPBE": 0.67}}, {"hop": 12, "from form": 10, "to form": 13, "moves": ["Al goes 2.57 Å, from Al's site to Au's site"], "saddle, eV": {"r²SCAN": 0.83, "PBEsol": 0.83, "RPBE": 0.7}, "r²SCAN Vineyard prefactor from form 1, THz": 24.0}, {"hop": 13, "from form": 3, "to form": 4, "moves": ["Al goes 2.67 Å, from Al's site to Al's site"], "saddle, eV": {"r²SCAN": 0.81, "PBEsol": 0.8, "RPBE": 0.68}}, {"hop": 14, "from form": 8, "to form": 15, "moves": ["Al goes 1.66 Å, from Al's site to off the sites"], "saddle, eV": {"r²SCAN": 0.88, "PBEsol": 0.97, "RPBE": 0.77}}, {"hop": 15, "from form": 16, "to form": 6, "moves": ["Al goes 1.59 Å, from off the sites to Al's site"], "saddle, eV": {"r²SCAN": 0.9, "PBEsol": 0.95, "RPBE": 0.77}}, {"hop": 16, "from form": 5, "to form": 10, "moves": ["Au goes 2.93 Å, from Au's site to Au's site"], "saddle, eV": {"r²SCAN": 0.89, "PBEsol": 0.78, "RPBE": 0.73}, "r²SCAN Vineyard prefactor from form 1, THz": 130.0}, {"hop": 17, "from form": 11, "to form": 1, "moves": ["Al goes 3.43 Å, from Al's site to Al's site"], "saddle, eV": {"r²SCAN": 0.88, "PBEsol": 0.86, "RPBE": 0.73}, "r²SCAN Vineyard prefactor from form 1, THz": 83.0}, {"hop": 18, "from form": 15, "to form": 12, "moves": ["Al goes 1.83 Å, from off the sites to Al's site"], "saddle, eV": {"r²SCAN": 0.97, "PBEsol": 1.11, "RPBE": 0.85}}, {"hop": 19, "from form": 12, "to form": 11, "moves": ["Au goes 2.96 Å, from Au's site to Au's site"], "saddle, eV": {"r²SCAN": 0.97, "PBEsol": 0.92, "RPBE": 0.79}, "r²SCAN Vineyard prefactor from form 1, THz": 100.0}, {"hop": 20, "from form": 6, "to form": 4, "moves": ["Au goes 2.89 Å, from Au's site to Au's site"], "saddle, eV": {"r²SCAN": 1.03, "PBEsol": 1.0, "RPBE": 0.83}}, {"hop": 21, "from form": 6, "to form": 8, "moves": ["Al goes 3.82 Å, from Al's site to Al's site"], "saddle, eV": {"r²SCAN": 1.07, "PBEsol": 1.22, "RPBE": 0.96}}, {"hop": 22, "from form": 4, "to form": 11, "moves": ["Al goes 3.8 Å, from Al's site to Al's site"], "saddle, eV": {"r²SCAN": 1.14, "PBEsol": 1.22, "RPBE": 0.99}}], "directions": {"across (100)": {"the hops in one period of r²SCAN's route, each in some orientation and sense": [19, 17, 10, 3, 8], "limiting hop": {"r²SCAN": 19, "PBEsol": 19, "RPBE": 19}, "migration barrier, eV": {"r²SCAN": 0.97, "PBEsol": 0.92, "RPBE": 0.79, "spread": "0.18 eV, or 20% of their mean size"}, "activation energy, with its formation, eV": {"r²SCAN": 2.32, "PBEsol": 2.52, "RPBE": 1.95, "spread": "0.57 eV, or 25% of their mean size"}, "r²SCAN migration volume": -1.2, "rates": {"r²SCAN unstable mode, i THz": 0.9, "r²SCAN Vineyard prefactor from form 1, in the fixed cell, THz": 100.0, "prefactor with thermal expansion, as used, THz": 63.0, "log10 of the passages over one such saddle each way, per second, over the number of defects in the lowest form": {"100 °C": {"r²SCAN": 0.7, "PBEsol": 1.4, "RPBE": 3.1, "spread": 2.4}, "300 °C": {"r²SCAN": 5.3, "PBEsol": 5.7, "RPBE": 6.9, "spread": 1.6}, "400 °C": {"r²SCAN": 6.5, "PBEsol": 6.9, "RPBE": 7.9, "spread": 1.4}}}, "log10 of the defect's own diffusion coefficient at 300 °C, in cm²/s": {"r²SCAN": -9.0, "PBEsol": -8.6, "RPBE": -7.6}, "limiting saddle, in r²SCAN": {"moving atoms": [{"element": "Au", "off the straight line": 0.44, "neighbours": {"Al": "1 at 2.57, 2 at 2.78, 1 at 3.02", "Au": "1 at 2.80, 1 at 2.88, 1 at 3.36"}, "Bader charge": -0.93, "Bader volume": 27.3}], "structure": {"elements, in order": "Al47Au47", "positions": [[13.3388, 0.8356, -5.1795], [4.0525, 2.2712, -4.1607], [2.9653, 0.8461, -2.0436], [6.1454, 2.5707, -7.4742], [13.5923, 0.8224, -11.5755], [3.9208, 2.5562, -10.6498], [3.1017, 0.8655, -8.3968], [12.2379, 2.5688, -1.1627], [6.9412, 0.8909, -5.1094], [10.0726, 2.5983, -4.3134], [9.0374, 1.1243, -2.1252], [12.5131, 2.5616, -7.4605], [7.2097, 0.9296, -11.6289], [10.2697, 2.5651, -10.6639], [9.4809, 0.8667, -8.3874], [12.1806, 6.0461, -1.1422], [7.0455, 4.2718, -5.1461], [9.9663, 5.9509, -4.2958], [9.0994, 4.0414, -2.1084], [12.4631, 6.0125, -7.5107], [6.7196, 4.1999, 1.0932], [9.7939, 5.9987, 2.0251], [9.475, 4.2542, -8.3894], [12.2347, 9.3869, -1.1684], [7.0277, 7.648, -5.2008], [10.001, 9.3977, -4.3333], [9.2259, 7.6689, -2.0302], [11.9053, 9.5213, 5.1411], [6.7976, 7.6754, 1.1208], [9.8396, 9.5949, 2.0728], [9.0234, 7.6987, 4.2737], [5.8376, 5.9074, -1.117], [13.3735, 4.2921, -5.1894], [16.3345, 5.9704, -4.305], [2.9537, 4.242, -2.0447], [6.1288, 5.955, -7.4891], [13.1036, 4.3037, 1.103], [16.0817, 5.9717, 2.0181], [3.1404, 4.2381, -8.3606], [5.8975, 9.3899, -1.1529], [13.3559, 7.7156, -5.241], [16.3561, 9.4239, -4.3323], [15.5703, 7.7446, -2.0493], [5.6045, 9.363, 5.1864], [13.1131, 7.7624, 1.1655], [16.0705, 9.4293, 2.0709], [15.2969, 7.7054, 4.2982], [1.9536, 2.562, -0.1227], [4.6349, 0.8337, -6.2628], [14.0163, 2.5564, -3.1686], [6.4066, 1.7807, -2.7563], [2.245, 2.5463, -6.3208], [4.3433, 0.8868, 0.0927], [14.21, 2.5806, -9.5217], [5.5009, 0.8407, -9.5413], [8.2946, 2.571, -0.0926], [10.9636, 0.8361, -6.2376], [11.5907, 0.8543, -3.1664], [8.5119, 2.5378, -6.3298], [10.6903, 0.847, 0.031], [7.8865, 2.5568, -9.4697], [11.8547, 0.8609, -9.5461], [8.2789, 5.9329, -0.1241], [10.9692, 4.2859, -6.2495], [7.6499, 5.8892, -3.1169], [11.6277, 4.3151, -3.1773], [8.5428, 5.9735, -6.5043], [10.6993, 4.2831, 0.0456], [7.4118, 5.9837, 3.1561], [11.8443, 4.279, -9.5501], [8.2983, 9.4166, -0.0965], [10.9335, 7.6642, -6.2168], [7.6431, 9.3714, -3.155], [11.5932, 7.678, -3.2195], [8.5067, 9.3517, -6.4867], [10.6792, 7.7288, 0.1386], [7.3942, 9.3939, 3.201], [11.3576, 7.8156, 3.14], [14.592, 6.046, -0.1347], [4.6206, 4.249, -6.2059], [14.0085, 5.9899, -3.1295], [5.2685, 4.3046, -3.1805], [14.8752, 5.9769, -6.4733], [4.322, 4.2417, 0.1508], [13.7207, 5.9656, 3.1853], [5.5117, 4.2779, -9.5246], [14.6148, 9.4614, -0.1139], [17.2644, 7.6699, -6.2272], [13.977, 9.4309, -3.2074], [5.2744, 7.6839, -3.1997], [14.8504, 9.4356, -6.4775], [17.0237, 7.7216, 0.1223], [13.7304, 9.4735, 3.2143], [5.0067, 7.6806, 3.1287]]}}}, "along b": {"the hops in one period of r²SCAN's route, each in some orientation and sense": [2, 1, 1], "limiting hop": {"r²SCAN": 2, "PBEsol": 2, "RPBE": 2}, "migration barrier, eV": {"r²SCAN": 0.42, "PBEsol": 0.36, "RPBE": 0.34, "spread": "0.08 eV, or 21% of their mean size"}, "activation energy, with its formation, eV": {"r²SCAN": 1.78, "PBEsol": 1.97, "RPBE": 1.5, "spread": "0.46 eV, or 26% of their mean size"}, "r²SCAN migration volume": -2.9, "rates": {"r²SCAN unstable mode, i THz": 0.7, "r²SCAN Vineyard prefactor from form 1, in the fixed cell, THz": 54.0, "prefactor with thermal expansion, as used, THz": 18.0, "log10 of the passages over one such saddle each way, per second, over the number of defects in the lowest form": {"100 °C": {"r²SCAN": 7.5, "PBEsol": 8.3, "RPBE": 8.6, "spread": 1.1}, "300 °C": {"r²SCAN": 9.5, "PBEsol": 10.1, "RPBE": 10.2, "spread": 0.7}, "400 °C": {"r²SCAN": 10.1, "PBEsol": 10.5, "RPBE": 10.7, "spread": 0.6}}}, "log10 of the defect's own diffusion coefficient at 300 °C, in cm²/s": {"r²SCAN": -5.8, "PBEsol": -5.3, "RPBE": -5.2}, "limiting saddle, in r²SCAN": {"moving atoms": [{"element": "Au", "off the straight line": 0.77, "neighbours": {"Al": "2 at 2.61, 1 at 2.63, 2 at 3.17", "Au": "1 at 2.95, 2 at 3.04"}, "Bader charge": -1.29, "Bader volume": 27.9}], "structure": {"elements, in order": "Al47Au47", "positions": [[5.7443, 2.5649, -1.2405], [13.3694, 0.9022, -5.1796], [3.0933, 1.0893, -2.1554], [6.1665, 2.5651, -7.5264], [13.6123, 0.8302, -11.5592], [3.9439, 2.5651, -10.6865], [3.1553, 0.8903, -8.3733], [12.1799, 2.565, -1.0926], [6.9295, 0.9027, -5.0802], [10.0026, 2.565, -4.2852], [9.1734, 0.8426, -2.0209], [12.4998, 2.5651, -7.487], [7.2572, 0.8359, -11.5786], [10.2679, 2.5651, -10.6794], [9.4822, 0.8754, -8.3931], [12.241, 5.9992, -1.1394], [6.9293, 4.2272, -5.0801], [9.9717, 6.0026, -4.283], [9.1732, 4.2875, -2.0209], [12.4785, 5.9875, -7.4777], [6.7639, 4.2941, 1.1089], [9.7969, 6.0341, 2.0716], [9.4822, 4.2549, -8.393], [12.2082, 9.4586, -1.1327], [7.0516, 7.6664, -5.2073], [10.0012, 9.3925, -4.295], [9.2228, 7.7113, -2.0127], [11.9647, 9.3319, 5.2095], [6.8112, 7.7491, 1.1832], [9.9186, 9.6656, 2.0583], [9.0169, 7.7451, 4.3001], [5.8807, 6.0583, -1.135], [13.3694, 4.2279, -5.1796], [16.4962, 5.7245, -4.2851], [3.0936, 4.0408, -2.1555], [6.1242, 5.9317, -7.477], [13.119, 4.3, 1.1284], [16.0851, 5.9977, 2.0493], [3.1554, 4.2398, -8.3732], [5.9011, 9.4028, -1.1344], [13.3886, 7.6412, -5.1601], [16.3743, 9.3563, -4.2717], [15.5943, 7.6453, -2.0434], [5.6635, 9.3911, 5.2039], [13.1355, 7.7239, 1.1371], [16.0556, 9.3876, 2.0613], [15.3069, 7.679, 4.3317], [1.9692, 2.565, -0.1197], [4.6351, 0.932, -6.1961], [13.8154, 2.5651, -3.1042], [2.2355, 2.565, -6.4053], [4.3807, 0.7875, 0.0512], [14.2257, 2.5652, -9.5392], [5.5237, 0.8467, -9.5635], [8.2484, 2.5649, -0.1419], [10.9713, 0.8669, -6.2183], [7.5637, 2.565, -3.146], [11.5388, 0.8113, -3.1696], [8.5331, 2.5651, -6.4348], [10.6894, 0.8232, 0.1189], [7.9014, 2.5651, -9.5519], [11.8494, 0.8529, -9.5382], [8.2954, 6.0132, -0.0839], [10.9713, 4.2634, -6.2183], [7.6113, 5.9621, -3.1488], [11.5387, 4.3188, -3.1695], [8.5259, 5.9157, -6.4523], [10.6895, 4.307, 0.1188], [7.4269, 6.0157, 3.2068], [11.8494, 4.2774, -9.5383], [8.3242, 9.448, -0.0677], [10.9442, 7.6408, -6.1822], [7.6365, 9.4049, -3.1391], [11.6265, 7.6779, -3.1711], [8.5519, 9.3902, -6.4699], [10.7182, 7.7101, 0.1145], [7.494, 9.5582, 3.227], [11.3477, 7.8334, 3.1189], [14.636, 6.0001, -0.1256], [4.6351, 4.198, -6.196], [14.0715, 5.832, -3.1164], [4.6548, 2.5648, -3.6334], [14.9016, 5.9423, -6.411], [4.3808, 4.3425, 0.0512], [13.7205, 5.9853, 3.2054], [5.5238, 4.2835, -9.5636], [14.6099, 9.4745, -0.1081], [17.2956, 7.6802, -6.2288], [14.0042, 9.3747, -3.1365], [5.2638, 7.5569, -3.2255], [14.8727, 9.3771, -6.4272], [17.0282, 7.7495, 0.162], [13.6953, 9.4281, 3.1956], [5.0491, 7.7123, 3.1722]]}}}, "across (001)": {"the hops in one period of r²SCAN's route, each in some orientation and sense": [16, 9, 10, 1, 9, 12, 5, 6, 7, 4], "limiting hop": {"r²SCAN": 16, "PBEsol": 12, "RPBE": 16}, "migration barrier, eV": {"r²SCAN": 0.89, "PBEsol": 0.83, "RPBE": 0.73, "spread": "0.15 eV, or 19% of their mean size"}, "activation energy, with its formation, eV": {"r²SCAN": 2.24, "PBEsol": 2.44, "RPBE": 1.89, "spread": "0.54 eV, or 25% of their mean size"}, "r²SCAN migration volume": -2.8, "rates": {"r²SCAN unstable mode, i THz": 1.1, "r²SCAN Vineyard prefactor from form 1, in the fixed cell, THz": 130.0, "prefactor with thermal expansion, as used, THz": 46.0, "prefactor in a method with another limiting hop or lowest form, from r²SCAN's vibrations of those, with thermal expansion, as used, THz": {"PBEsol": 38.0}, "log10 of the passages over one such saddle each way, per second, over the number of defects in the lowest form": {"100 °C": {"r²SCAN": 1.7, "PBEsol": 2.3, "RPBE": 3.7, "spread": 2.0}, "300 °C": {"r²SCAN": 5.9, "PBEsol": 6.3, "RPBE": 7.2, "spread": 1.3}, "400 °C": {"r²SCAN": 7.0, "PBEsol": 7.3, "RPBE": 8.2, "spread": 1.2}}}, "log10 of the defect's own diffusion coefficient at 300 °C, in cm²/s": {"r²SCAN": -8.6, "PBEsol": -8.2, "RPBE": -7.4}, "limiting saddle, in r²SCAN": {"moving atoms": [{"element": "Au", "off the straight line": 0.4, "neighbours": {"Al": "1 at 2.53, 1 at 2.68, 1 at 3.00, 1 at 3.06, 1 at 3.30", "Au": "1 at 2.79, 1 at 2.93"}, "Bader charge": -0.97, "Bader volume": 27.4}], "structure": {"elements, in order": "Al47Au47", "positions": [[5.8641, 2.5689, -1.1216], [13.4835, 1.0206, -5.2306], [2.9571, 0.9493, -2.1524], [5.9482, 2.3324, -7.3286], [13.6051, 0.8433, -11.5856], [3.9115, 2.565, -10.6492], [3.1763, 0.9404, -8.2718], [12.1783, 2.5637, -1.1775], [7.0064, 0.8151, -5.1907], [9.9963, 2.5615, -4.2881], [9.2264, 0.8356, -2.0525], [12.4401, 2.5849, -7.5468], [7.2588, 0.8597, -11.5154], [10.238, 2.5664, -10.6406], [9.5124, 0.8598, -8.3764], [12.2061, 6.0069, -1.1545], [7.0388, 4.2737, -5.1867], [10.0038, 6.0356, -4.3129], [9.2239, 4.2972, -2.0643], [12.4818, 5.9623, -7.478], [6.7504, 4.2567, 1.1746], [9.7556, 6.0114, 2.0133], [9.497, 4.2706, -8.375], [12.1902, 9.5335, -1.1081], [7.0443, 7.733, -5.2032], [10.0068, 9.4239, -4.3048], [9.2494, 7.7552, -2.0194], [11.9431, 9.4169, 5.1629], [6.801, 7.6919, 1.1404], [9.8332, 9.5904, 1.9543], [8.9966, 7.7313, 4.241], [5.8735, 5.9542, -1.1895], [13.4796, 4.0563, -5.2454], [16.4006, 5.9013, -4.282], [2.9406, 4.1804, -2.1307], [6.1266, 5.9835, -7.4903], [13.1072, 4.2705, 1.1056], [16.0911, 5.9311, 2.076], [3.1101, 4.1653, -8.2763], [5.8801, 9.4042, -1.1244], [13.3636, 7.6837, -5.2072], [16.3099, 9.399, -4.3195], [15.5655, 7.6656, -2.0699], [5.6335, 9.4048, 5.1808], [13.1191, 7.6922, 1.1382], [16.0773, 9.3746, 2.0267], [15.3087, 7.6474, 4.3168], [1.955, 2.5607, -0.1349], [3.2679, 1.8627, -5.9186], [13.91, 2.5674, -3.1553], [5.2586, 0.9979, -3.265], [4.3609, 0.8347, 0.1127], [14.2225, 2.5395, -9.4592], [5.4846, 0.8667, -9.4515], [8.2772, 2.5734, -0.1079], [10.9935, 0.8779, -6.2025], [7.657, 2.5665, -3.1416], [11.5799, 0.8105, -3.2294], [8.5297, 2.5537, -6.4595], [10.6842, 0.8506, 0.1048], [7.8785, 2.5598, -9.4301], [11.8404, 0.8244, -9.5738], [8.2894, 5.9613, -0.1298], [10.9666, 4.2728, -6.199], [7.6594, 6.0452, -3.1454], [11.5772, 4.3138, -3.2342], [8.538, 6.0023, -6.4785], [10.6907, 4.2897, 0.092], [7.3996, 5.9707, 3.1914], [11.8396, 4.2998, -9.5799], [8.298, 9.4449, -0.1238], [10.9512, 7.6905, -6.2519], [7.6682, 9.4679, -3.1434], [11.6153, 7.7028, -3.1888], [8.5496, 9.4167, -6.5183], [10.7108, 7.8149, 0.1185], [7.4142, 9.4349, 3.1539], [11.35, 7.6995, 3.1346], [14.621, 5.977, -0.1384], [4.6546, 4.265, -6.2106], [13.9897, 5.9534, -3.1835], [5.277, 4.1712, -3.1962], [14.8796, 5.8794, -6.4156], [4.349, 4.2939, 0.1208], [13.7374, 5.939, 3.1916], [5.499, 4.2384, -9.4626], [14.6654, 9.3791, -0.1464], [17.271, 7.6824, -6.2206], [13.9751, 9.4176, -3.1355], [5.2728, 7.727, -3.2074], [14.8538, 9.3946, -6.4741], [17.0475, 7.647, 0.1128], [13.7273, 9.3674, 3.1995], [5.0201, 7.6888, 3.1421]]}}}}, "for reference, copper's vacancy, calculated alike": {"migration barrier, eV": {"r²SCAN": 0.81, "PBEsol": 0.82, "RPBE": 0.69}, "activation energy, with its formation, eV": {"r²SCAN": 1.96, "PBEsol": 2.07, "RPBE": 1.68}}, "doubts": ["Some of these results are doubtful; see the notes after them."], "notes_on_the_results": {"doubts": ["The potential's search left paths untried or unsettled that might be lower."]}, "run_times": ["r²SCAN relaxation of the crystal, and its stresses in each functional, in our DFT code (8 atoms): 270 s on 16 vCPUs (AMD EPYC).", "r²SCAN relaxation in our DFT code, 15 runs (94 to 96 atoms): 34 to 144 s each on 16 vCPUs (AMD EPYC, Intel Xeon, Intel Xeon 6975P-C, Intel Xeon Platinum 8259CL, Intel Xeon Platinum 8488C).", "r²SCAN single point, with a search for lower electronic states, in our DFT code, 6 runs (94 to 96 atoms): 17 to 27 s each on one H100.", "PBEsol single point, with a search for lower electronic states, in our DFT code, 6 runs (94 to 96 atoms): 12 to 26 s each on one H100.", "RPBE single point, with a search for lower electronic states, in our DFT code, 6 runs (94 to 96 atoms): 13 to 18 s each on one H100.", "r²SCAN vibrations in our DFT code, 2 runs (96 atoms): 24 s each on one H100.", "search for forms and paths on a learned potential (94 atoms): 6,557 s on 16 vCPUs (AMD EPYC).", "r²SCAN single points on proposed structures in our DFT code, 9 runs (94 atoms): 127 to 594 s each on 16 vCPUs (AMD EPYC, Intel Xeon, Intel Xeon 6975P-C, Intel Xeon Platinum 8259CL).", "r²SCAN climbing-image elastic band in our DFT code, 16 runs (94 atoms): 374 to 1,290 s each on 16 vCPUs (AMD EPYC, AMD EPYC 9755, Intel Xeon, Intel Xeon 6975P-C, Intel Xeon Platinum 8259CL).", "r²SCAN relaxation in our DFT code, 4 runs (94 atoms): 7 to 16 s each on one H100.", "r²SCAN climbing-image elastic band in our DFT code, 9 runs (94 atoms): 18 to 29 s each on one H100.", "r²SCAN single point, with a search for lower electronic states, in our DFT code, 33 runs (94 atoms): 179 to 654 s each on 16 vCPUs (AMD EPYC, Intel Xeon).", "PBEsol single point, with a search for lower electronic states, in our DFT code, 33 runs (94 atoms): 85 to 450 s each on 16 vCPUs (AMD EPYC, Intel Xeon).", "RPBE single point, with a search for lower electronic states, in our DFT code, 33 runs (94 atoms): 92 to 317 s each on 16 vCPUs (AMD EPYC, Intel Xeon).", "r²SCAN vibrations, for some of the atoms, in our DFT code, 26 runs (94 atoms): 1,810 to 12,217 s each on 16 vCPUs (AMD EPYC, Intel Xeon).", "search for forms and paths on a learned potential (94 atoms): 4,767 s on 32 vCPUs (AMD EPYC).", "r²SCAN single points on proposed structures in our DFT code, 2 runs (94 atoms): 11 to 13 s each on one H100.", "r²SCAN vibrations, for some of the atoms, in our DFT code, 6 runs (94 atoms): 90 to 109 s each on one H100."]}